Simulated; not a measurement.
{"material": "I4₁/amd HfSiO₄(110) on C2/c GdNbO₄(010)", "family": "junctions of semiconductors and insulators", "design": {"substrate": "GdNbO4", "film": "HfSiO4", "fit": 1}, "method": "One abrupt interface between two stoichiometric slabs in vacuum, at 0 K, with the film strained to the substrate. Indices are on the axes of each space group's standard setting. Each crystal was relaxed beforehand in r²SCAN+rVV10 in VASP. The learned potential PET-MAD ranked its faces and endings, and with D3 chose the arrangement, and but for magnetic metals and some other magnets set the film's thinning and inner displacements and each slab's far face, which DFT holds as they are. r²SCAN+rVV10 in our DFT code (PAW, 480 eV, dipole correction) relaxed up to 6 Å on each side of the interface, and the same atoms of each slab alone, for up to three pairs of endings. The values are those of the pair with the highest work of separation less the cost of its two cuts, which is the potential's less what the bare slabs gain in DFT. Band edges are those of the unstrained bulk crystals in HSE06, plus any spin–orbit shift from r²SCAN in VASP, lined up by the atoms' potentials in each slab's middle, and followed to the interface along any field there.", "check_against_measurements": {"summary": "The valence offsets were compared with published measurements on 103 pairs, whatever face was measured, and the conduction offsets on 40, many of them derived from measured gaps. They were 0.91 and 0.93 eV off (root mean square). Half of the valence offsets were within 0.38 eV, but 19 missed by over 1 eV, and the worst by 3.9 eV. Sorted afterwards, those with a face that is said to be made neutral by a partly filled plane, or with a warning of a field, did no better than predicting no change, and those with a gap of over 6 eV were about 1.2 eV off. The work and the dipole are unchecked. About a fifth of the library was added after this comparison: most of its magnets, ordered alloys and semimetals, every crystal of over 24 atoms, and those with Pr, Nd or a noble gas.", "properties": {"valence offset": {"bar": "missed, with a mean error in a change of 0.92 eV, against a bar of 0.35 and 1.76 for predicting no change", "least_change_taken_as_resolved": "0.95 eV"}, "conduction offset": {"bar": "missed, with a mean error in a change of 0.70 eV, against a bar of 0.35 and 1.42 for predicting no change", "least_change_taken_as_resolved": "0.95 eV"}}}, "known_limit": "Where our DFT code holds a lanthanide's 4f shell in the core, it uses pslibrary's PAW files with an added f projector. That projector was set by agreement with VASP, so a repeat in VASP isn't wholly independent.", "warnings": ["The 4f electrons of Gd are held in the core, as for a trivalent atom, by pslibrary's PAW files with an added f projector that was set by agreement with VASP.", "Nothing tests how far the two crystals would react in time, or whether this interface could be grown. Other faces, endings or oxygen contents can give very different values."], "substrate": {"formula": "GdNbO4", "space_group": "C2/c", "lattice_lengths_A": [7.089, 11.015, 5.095], "face": "(010)", "cells_in_the_ending": 1, "outer_planes_before_relaxing": "O₂, GdNb at 1.0 Å, O₂ at 2.0 Å, O₂ at 2.7 Å", "on_the_relaxed_bare_face": "each element's outermost atom lies at a depth of 0.0 Å for O, 1.0 Å for Gd and 1.1 Å for Nb", "hse06_gap_eV": 5.19, "r2scan_rvv10_gap_without_spin_orbit_coupling_eV": 4.12, "spin_orbit_coupling_included": true, "bare_ionisation_energy_eV": 8.29, "bare_electron_affinity_eV": 3.11}, "film": {"formula": "HfSiO4", "space_group": "I4_1/amd", "lattice_lengths_A": [6.557, 6.557, 5.963], "face": "(110)", "cells_in_the_ending": 1, "outer_planes_before_relaxing": "O₂, HfSi at 0.9 Å, O₂ at 1.7 Å, O₂ at 2.3 Å", "on_the_relaxed_bare_face": "each element's outermost atom lies at a depth of 0.0 Å for O, 0.8 Å for Si and 1.0 Å for Hf", "note": "The lattice lengths are the unstrained crystal's, and the bare levels the strained film's.", "hse06_gap_eV": 7.29, "r2scan_rvv10_gap_without_spin_orbit_coupling_eV": 6.06, "spin_orbit_coupling_included": true, "bare_ionisation_energy_eV": 9.45, "bare_electron_affinity_eV": 2.16}, "fit": "2 cells of HfSiO₄(110) on 2 of GdNbO₄(010), with [1-1-1] along [101], in 54.1 Å² and 192 atoms; the film is strained by +1.4% and −3.5% in the plane and +1.4% along its normal", "values": {"valence_offset_eV": -0.44, "conduction_offset_eV": 1.67, "work_of_separation_J_per_m2": 1.11, "shortest_distance_across_A": 2.06, "interface_dipole_eV": 0.72, "alignment": "straddling (type I), with the lower conduction edge in GdNbO₄ and the higher valence edge in GdNbO₄"}, "standard_errors": {}, "definitions": {"valence_offset_eV": "The film's valence edge less the substrate's.", "conduction_offset_eV": "The film's conduction edge less the substrate's.", "work_of_separation_J_per_m2": "The energy to part the interface into two relaxed slabs, with the film still strained.", "shortest_distance_across_A": "The shortest distance between an atom of the substrate and one of the film.", "interface_dipole_eV": "How far joining raises the film's levels against the substrate's, from where a common vacuum level puts them."}, "search": ["the learned potential PET-MAD, with D3's dispersion, relaxed 32 placings, and has a work of separation of 1.15 J/m² for this one", "GdNbO₄ ends, before relaxing and in one cell of its face, in O₂, GdNb at 1.0 Å, O₂ at 2.0 Å, O₂ at 2.7 Å", "HfSiO₄ ends, before relaxing and in one cell of its face, in O₂, HfSi at 0.9 Å, O₂ at 1.7 Å, O₂ at 2.3 Å", "the potential has no spin, and was given Y in place of Gd"], "other_endings": [], "bonding": "shortest distance across 2.06 Å (Hf–O, the film's atom first); contacts within 1.17 times their covalent radii and 0.7 Å of both atoms' shortest: Hf–O 7.4 per nm² at 2.06–2.43 Å, O–Nb 3.7 per nm² at 2.21–2.42 Å, O–Gd 5.5 per nm² at 2.30–2.50 Å, Si–Gd 1.8 per nm² at 2.93 Å", "structure": {"cell_A": [[0.398, 5.31, 0.0], [-10.19, 0.0, 0.0], [0.0, 0.0, 53.76]], "symbols": "O O Gd Nb O O O O Nb Gd O O O O Gd Nb O O O O Nb Gd O O O O Gd Nb O O O O Nb Gd O O O O Gd Nb O O O O Nb Gd O O O O Gd Nb O O O O Nb Gd O O O O Gd Nb O O O O Nb Gd O O O O Gd Nb O O O O Nb Gd O O O O Gd Nb O O O O Nb Gd O O O O Hf Si O O O O Hf Si O O O O Hf Si O O O O Hf Si O O O O Hf Si O O O O Hf Si O O O O Hf Si O O O O Hf Si O O O O Hf Si O O O O Hf Si O O O O Hf Si O O O O Hf Si O O O O Hf Si O O O O Hf Si O O O O Hf Si O O O O Hf Si O O", "substrate_atoms": 96, "positions_from_the_learned_potential_A": [[0.15, 4.22, 6.78], [-2.29, 1.1, 6.78], [-3.62, 2.66, 7.77], [-1.27, 0.0, 7.83], [-2.1, 4.04, 8.64], [-0.05, 1.27, 8.65], [-2.65, 1.32, 9.46], [-4.59, 3.99, 9.46], [-3.82, 0.0, 10.23], [-1.07, 2.66, 10.47], [-5.04, 0.85, 11.35], [-2.21, 4.46, 11.34], [-2.43, 1.81, 12.22], [-4.82, 3.5, 12.22], [-0.88, 5.31, 13.12], [-3.62, 2.66, 13.36], [-4.77, 1.36, 14.18], [-2.47, 3.95, 14.18], [0.08, 3.95, 14.89], [-2.23, 1.36, 14.89], [-1.07, 2.66, 15.71], [-3.82, 0.0, 15.96], [-2.27, 3.5, 16.85], [0.12, 1.81, 16.85], [0.32, 4.47, 17.73], [-2.47, 0.84, 17.73], [-3.62, 2.66, 18.62], [-1.27, -0.0, 18.87], [-2.03, 4.01, 19.69], [-0.12, 1.3, 19.69], [-2.67, 1.3, 20.4], [-4.57, 4.01, 20.4], [-3.82, -0.0, 21.22], [-1.07, 2.66, 21.46], [-5.01, 0.84, 22.36], [-2.23, 4.47, 22.36], [-2.4, 1.86, 23.24], [-4.8, 3.51, 23.15], [-0.89, 5.31, 24.11], [-3.58, 2.78, 24.35], [-4.83, 1.5, 25.16], [-2.52, 4.14, 25.16], [0.05, 3.79, 25.79], [-2.21, 1.47, 25.84], [-0.82, 2.37, 26.85], [-3.9, 0.18, 26.74], [-1.89, 2.52, 28.32], [-0.18, 0.81, 27.8], [-4.95, 4.22, 6.78], [-7.39, 1.1, 6.78], [-8.72, 2.66, 7.77], [-6.37, 0.0, 7.83], [-7.19, 4.04, 8.64], [-5.14, 1.27, 8.65], [-7.75, 1.32, 9.46], [-9.68, 3.99, 9.46], [-8.92, 0.0, 10.23], [-6.17, 2.66, 10.47], [0.06, 0.85, 11.35], [-7.3, 4.46, 11.34], [-7.52, 1.81, 12.22], [-9.91, 3.5, 12.22], [-5.97, 5.31, 13.12], [-8.72, 2.66, 13.36], [-9.87, 1.36, 14.18], [-7.57, 3.95, 14.18], [-5.02, 3.95, 14.89], [-7.32, 1.36, 14.89], [-6.17, 2.66, 15.71], [-8.92, 0.0, 15.96], [-7.36, 3.5, 16.85], [-4.98, 1.81, 16.85], [-4.78, 4.47, 17.73], [-7.56, 0.84, 17.73], [-8.72, 2.66, 18.62], [-5.97, 5.31, 18.87], [-7.12, 4.01, 19.69], [-5.22, 1.3, 19.69], [-7.77, 1.3, 20.4], [-9.67, 4.01, 20.4], [-8.92, -0.0, 21.22], [-6.17, 2.66, 21.46], [-10.11, 0.84, 22.36], [-7.32, 4.47, 22.36], [-7.53, 1.79, 23.2], [-9.92, 3.48, 23.19], [-6.37, 0.0, 24.07], [-8.76, 2.58, 24.32], [-9.84, 1.24, 25.21], [-7.53, 3.83, 25.11], [-4.97, 4.04, 25.72], [-7.32, 1.3, 25.91], [-6.11, 2.67, 26.6], [-8.47, 5.01, 26.79], [-6.76, 4.1, 27.72], [-4.8, 2.25, 27.81], [-4.91, 2.25, 46.98], [-2.04, 2.36, 46.97], [-6.12, 0.98, 45.91], [-3.48, 2.31, 46.19], [-3.9, 1.04, 45.21], [-3.06, 3.59, 45.21], [-5.39, 4.88, 44.49], [-1.17, 5.05, 44.5], [-3.28, 4.97, 43.68], [-5.93, 3.64, 43.61], [-4.57, 3.38, 42.78], [-2.39, 1.24, 42.78], [-2.19, 3.9, 42.18], [-4.77, 0.72, 42.18], [-3.48, 2.31, 41.3], [-6.12, 0.98, 41.33], [-1.38, 2.42, 40.43], [-5.58, 2.21, 40.43], [-3.13, 0.88, 39.82], [-3.83, 3.75, 39.82], [-5.93, 3.64, 38.95], [-3.28, 4.96, 38.92], [-1.92, 4.74, 38.06], [-4.63, 5.19, 38.05], [-4.83, 2.54, 37.49], [-2.12, 2.08, 37.49], [-6.12, 0.99, 36.59], [-3.48, 2.31, 36.63], [-4.03, 1.09, 35.73], [-2.93, 3.53, 35.73], [-5.38, 4.86, 35.11], [-1.18, 5.07, 35.12], [-3.28, 4.97, 34.25], [-5.93, 3.64, 34.22], [-4.56, 3.37, 33.4], [-2.41, 1.26, 33.42], [-2.17, 3.93, 32.78], [-4.81, 0.7, 32.82], [-3.49, 2.29, 31.95], [-6.13, 0.94, 31.91], [-1.39, 2.38, 31.12], [-5.55, 2.18, 31.07], [-3.17, 0.77, 30.58], [-3.74, 3.61, 30.4], [-5.85, 3.51, 29.53], [-3.29, 4.92, 29.59], [-2.07, 5.04, 28.52], [-4.62, 5.03, 28.68], [-9.81, 4.91, 46.98], [-6.93, 5.02, 46.97], [-0.83, 3.64, 45.91], [-8.37, 4.97, 46.19], [-8.79, 3.69, 45.21], [-8.36, 0.94, 45.21], [-0.5, 2.23, 44.49], [-6.46, 2.4, 44.5], [-8.57, 2.31, 43.68], [-1.03, 0.98, 43.61], [-9.86, 0.72, 42.78], [-7.28, 3.9, 42.78], [-7.48, 1.24, 42.18], [-9.66, 3.38, 42.18], [-8.37, 4.97, 41.3], [-0.83, 3.64, 41.33], [-6.28, 5.08, 40.43], [-0.29, 4.86, 40.43], [-8.03, 3.53, 39.82], [-9.12, 1.09, 39.82], [-1.03, 0.98, 38.95], [-8.57, 2.31, 38.92], [-7.22, 2.08, 38.06], [-9.93, 2.54, 38.05], [-9.73, 5.19, 37.49], [-7.02, 4.73, 37.49], [-0.83, 3.64, 36.59], [-8.37, 4.97, 36.63], [-8.92, 3.75, 35.73], [-8.23, 0.88, 35.73], [-0.48, 2.2, 35.11], [-6.47, 2.42, 35.12], [-8.57, 2.31, 34.25], [-1.03, 0.98, 34.22], [-9.88, 0.74, 33.33], [-7.28, 3.9, 33.35], [-7.52, 1.24, 32.69], [-9.62, 3.41, 32.75], [-8.36, 4.98, 31.79], [-0.82, 3.64, 31.94], [-6.24, 5.02, 31.0], [-0.27, 4.81, 30.96], [-7.97, 3.57, 30.3], [-9.27, 1.24, 30.18], [-1.18, 1.02, 29.6], [-8.51, 2.41, 29.29], [-7.12, 1.86, 28.7], [-9.4, 3.15, 28.15]], "relaxed_positions_A": [[0.15, 4.22, 6.78], [-2.29, 1.1, 6.78], [-3.62, 2.66, 7.77], [-1.27, 0.0, 7.83], [-2.1, 4.04, 8.64], [-0.05, 1.27, 8.65], [-2.65, 1.32, 9.46], [-4.59, 3.99, 9.46], [-3.82, 0.0, 10.23], [-1.07, 2.66, 10.47], [-5.04, 0.85, 11.35], [-2.21, 4.46, 11.34], [-2.43, 1.81, 12.22], [-4.82, 3.5, 12.22], [-0.88, 5.31, 13.12], [-3.62, 2.66, 13.36], [-4.77, 1.36, 14.18], [-2.47, 3.95, 14.18], [0.08, 3.95, 14.89], [-2.23, 1.36, 14.89], [-1.07, 2.66, 15.71], [-3.82, 0.0, 15.96], [-2.27, 3.5, 16.85], [0.12, 1.81, 16.85], [0.32, 4.47, 17.73], [-2.47, 0.84, 17.73], [-3.62, 2.66, 18.62], [-1.27, 0.0, 18.87], [-2.03, 4.01, 19.69], [-0.12, 1.3, 19.69], [-2.67, 1.3, 20.4], [-4.57, 4.01, 20.4], [-3.82, 0.0, 21.22], [-1.07, 2.66, 21.46], [-5.01, 0.84, 22.36], [-2.23, 4.47, 22.36], [-2.42, 1.85, 23.25], [-4.78, 3.51, 23.17], [-0.89, 5.31, 24.14], [-3.58, 2.77, 24.38], [-4.84, 1.49, 25.19], [-2.51, 4.11, 25.2], [0.05, 3.8, 25.84], [-2.23, 1.48, 25.86], [-0.84, 2.38, 26.89], [-3.9, 0.16, 26.8], [-1.92, 2.53, 28.36], [-0.24, 0.81, 27.84], [-4.95, 4.22, 6.78], [-7.39, 1.1, 6.78], [-8.72, 2.66, 7.77], [-6.37, 0.0, 7.83], [-7.19, 4.04, 8.64], [-5.14, 1.27, 8.65], [-7.75, 1.32, 9.46], [-9.68, 3.99, 9.46], [-8.92, 0.0, 10.23], [-6.17, 2.66, 10.47], [0.06, 0.85, 11.35], [-7.3, 4.46, 11.34], [-7.52, 1.81, 12.22], [-9.91, 3.5, 12.22], [-5.97, 5.31, 13.12], [-8.72, 2.66, 13.36], [-9.87, 1.36, 14.18], [-7.57, 3.95, 14.18], [-5.02, 3.95, 14.89], [-7.32, 1.36, 14.89], [-6.17, 2.66, 15.71], [-8.92, 0.0, 15.96], [-7.36, 3.5, 16.85], [-4.98, 1.81, 16.85], [-4.78, 4.47, 17.73], [-7.56, 0.84, 17.73], [-8.72, 2.66, 18.62], [-5.97, 5.31, 18.87], [-7.12, 4.01, 19.69], [-5.22, 1.3, 19.69], [-7.77, 1.3, 20.4], [-9.67, 4.01, 20.4], [-8.92, 0.0, 21.22], [-6.17, 2.66, 21.46], [-10.11, 0.84, 22.36], [-7.32, 4.47, 22.36], [-7.55, 1.79, 23.22], [-9.9, 3.48, 23.22], [-6.36, -0.0, 24.1], [-8.76, 2.59, 24.36], [-9.83, 1.25, 25.26], [-7.52, 3.83, 25.15], [-4.97, 4.02, 25.77], [-7.31, 1.3, 25.95], [-6.11, 2.66, 26.66], [-8.46, 5.03, 26.87], [-6.72, 4.1, 27.78], [-4.78, 2.23, 27.84], [-4.91, 2.25, 47.04], [-2.04, 2.36, 47.03], [-6.12, 0.98, 45.97], [-3.48, 2.31, 46.25], [-3.89, 1.03, 45.27], [-3.06, 3.58, 45.27], [-5.39, 4.88, 44.55], [-1.17, 5.05, 44.56], [-3.28, 4.96, 43.74], [-5.92, 3.63, 43.67], [-4.57, 3.37, 42.84], [-2.39, 1.24, 42.83], [-2.19, 3.89, 42.24], [-4.77, 0.72, 42.24], [-3.48, 2.31, 41.35], [-6.12, 0.98, 41.39], [-1.38, 2.42, 40.49], [-5.58, 2.2, 40.49], [-3.13, 0.87, 39.88], [-3.83, 3.74, 39.88], [-5.93, 3.63, 39.01], [-3.28, 4.96, 38.98], [-1.92, 4.73, 38.12], [-4.63, 5.19, 38.11], [-4.83, 2.53, 37.55], [-2.12, 2.07, 37.55], [-6.12, 0.98, 36.65], [-3.48, 2.31, 36.69], [-4.03, 1.09, 35.78], [-2.93, 3.53, 35.79], [-5.38, 4.85, 35.17], [-1.18, 5.07, 35.18], [-3.28, 4.96, 34.31], [-5.92, 3.63, 34.28], [-4.56, 3.36, 33.45], [-2.41, 1.25, 33.47], [-2.16, 3.92, 32.85], [-4.81, 0.7, 32.88], [-3.48, 2.29, 32.02], [-6.13, 0.94, 31.97], [-1.38, 2.39, 31.17], [-5.55, 2.17, 31.12], [-3.17, 0.77, 30.65], [-3.73, 3.6, 30.48], [-5.85, 3.52, 29.6], [-3.28, 4.91, 29.67], [-2.06, 5.03, 28.6], [-4.61, 5.03, 28.77], [-9.81, 4.9, 47.04], [-6.93, 5.01, 47.03], [-0.83, 3.63, 45.97], [-8.37, 4.96, 46.25], [-8.79, 3.69, 45.27], [-8.36, 0.93, 45.27], [-0.5, 2.22, 44.55], [-6.46, 2.39, 44.56], [-8.57, 2.31, 43.74], [-1.03, 0.98, 43.67], [-9.86, 0.72, 42.84], [-7.28, 3.89, 42.83], [-7.48, 1.24, 42.24], [-9.66, 3.37, 42.24], [-8.37, 4.96, 41.35], [-0.83, 3.63, 41.39], [-6.28, 5.07, 40.49], [-0.28, 4.86, 40.49], [-8.03, 3.53, 39.88], [-9.12, 1.09, 39.88], [-1.03, 0.98, 39.01], [-8.57, 2.3, 38.98], [-7.22, 2.08, 38.12], [-9.93, 2.53, 38.11], [-9.73, 5.19, 37.55], [-7.02, 4.73, 37.55], [-0.83, 3.63, 36.65], [-8.37, 4.96, 36.69], [-8.92, 3.74, 35.78], [-8.23, 0.87, 35.79], [-0.48, 2.2, 35.17], [-6.47, 2.41, 35.18], [-8.57, 2.31, 34.31], [-1.03, 0.98, 34.28], [-9.88, 0.73, 33.39], [-7.28, 3.9, 33.4], [-7.53, 1.24, 32.75], [-9.62, 3.4, 32.8], [-8.36, 4.98, 31.85], [-0.81, 3.64, 31.99], [-6.24, 5.02, 31.07], [-0.26, 4.82, 31.02], [-7.96, 3.56, 30.35], [-9.26, 1.22, 30.21], [-1.18, 1.02, 29.65], [-8.5, 2.4, 29.33], [-7.11, 1.85, 28.71], [-9.41, 3.13, 28.19]], "largest_force_eV_per_A": 0.041}, "run_times": ["structure search with the learned potential PET-MAD and D3 (192 atoms): 976 s on 16 vCPUs (AMD EPYC).", "r²SCAN+rVV10 potentials and edges of a bulk crystal in our DFT code (12 atoms): 18 s on 16 vCPUs (AMD EPYC).", "HSE06 band edges of a bulk crystal in our DFT code (12 atoms): 48 s on 16 vCPUs (AMD EPYC).", "r²SCAN+rVV10 potentials and edges of a bulk crystal in our DFT code (12 atoms): 7 s on 16 vCPUs (AMD EPYC).", "HSE06 band edges of a bulk crystal in our DFT code (12 atoms): 29 s on 16 vCPUs (Intel Xeon).", "r²SCAN+rVV10 relaxation of a slab in our DFT code, 2 runs (96 to 192 atoms): 306 to 4,816 s each on 16 vCPUs (AMD EPYC, Intel Xeon).", "r²SCAN+rVV10 single point of a slab in our DFT code, 2 runs (96 to 192 atoms): 148 to 704 s each on 16 vCPUs (AMD EPYC, Intel Xeon).", "r²SCAN+rVV10 relaxation of a slab in our DFT code (96 atoms): 125 s on 16 vCPUs (Intel Xeon).", "r²SCAN+rVV10 single point of a slab in our DFT code (96 atoms): 55 s on 16 vCPUs (Intel Xeon)."]}